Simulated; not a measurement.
{"property": "nucleation of a metal on a surface: a small cluster, flat against heaped", "metal": "Ru", "atoms": 4, "substrate": "monolayer WS₂", "series": ["Ru clusters on monolayer WS₂, by the number of atoms", "Clusters of 4 atoms on monolayer WS₂, by the metal", "Clusters of 4 Ru atoms, by the substrate"], "slab": "It's one free-standing layer. Its cell has 48 atoms.", "method": "Plane-wave PAW DFT, with a dipole correction, a 2×2 k-mesh and 0.03 eV of Gaussian smearing, from which the energies are extrapolated to none. r²SCAN+rVV10 (cutoff 450 eV) chose the structures. PBEsol (420 eV) and rev-vdW-DF2 (420 eV) relaxed those again wherever they give a value, with no wider search. Each of these has its own lattice constant. HSE06+D3(BJ) (420 eV) gives single points on r²SCAN+rVV10's structures. In the DFT code each final energy had a search for lower electronic states with collinear spins, which doesn't try every magnetic order. There is no spin–orbit, zero-point or thermal term, and no vibrations were calculated. The free atom is in each method's lowest state, which needn't be the real atom's.", "search": "The learned potentials PET-MAD-S v1.6.0 and PET-OMat-S v1.0.0 (with D3) and a third one relaxed 450 random, grown and altered starts, and any that split or came within 4.3 Å of its periodic image was dropped. r²SCAN+rVV10 at 450 eV on a 1×1 k-mesh shifted off Γ began to relax 20 of their low structures, and went on with 5, of which 2 had the full settings. A potential also chose some of the relaxations' steps, but every structure here ends on DFT's own forces (at most 0.06 eV/Å, or 0.08 in the other relaxed methods).", "definitions": "A cluster is heaped if an atom sits on top of others, or stands over 1.2 Å above one and clearly further from the slab, so an upright one counts. Any other is called flat, and can be tilted, puckered or even three-dimensional. Either may be a saddle. One under which a bond of the slab has parted counts apart, as reacted. Reactions, alloying and defects weren't searched for. But for their difference, the energies are of the lower of flat and heaped, and a positive binding is a gain.", "known_errors": "This method missed our own marks against measurements. In r²SCAN+rVV10, dimers' binding on metals had a median error of 47% (0.09 eV; always guessing the measured median gives 34%), too strong in 6 of 14, with the right sign in 10 of 11 changes over 0.1 eV. Lone atoms' binding, nearly all on metals, had a median error of 26% (0.53 eV; always guessing the measured median gives 15%), too strong in 21 of 26, with the right sign in 48 of 62 changes over 0.1 eV. Whether the flat cluster of six is the lower gave the observed wetting in 50 of 59 pairs, and wrongly said 'wets' in 9 and 'does not wet' in 0, while guessing that metals alone are wetted gets 50. No nitride, silica or passivated face was among these. A search of twice the effort from another seed, on 25 random pairs of this sort, ended over 0.1 eV lower for 8 of 129 structures and as much higher for 1 (by at most 1.2 eV, or 11% of that one's binding against free atoms). It found 6 forms that the first hadn't, and missed 3. With a denser mesh (and a metal one layer thicker) or a wider sheet, the binding per atom of 12 clusters of four against free atoms moved by at most 0.09 eV (2%). Heaped less flat moved by at most 0.11 eV (10% of its mean size), but for one case whose new search missed the lowest heap, by 2.0 eV.", "doubts": ["Some of these results are doubtful; see the notes after them."], "energies_eV": {"heaped less flat, for the whole cluster (positive if flat is lower)": {"r²SCAN+rVV10": -0.99, "PBEsol": -1.1, "rev-vdW-DF2": -0.94, "HSE06+D3(BJ)": -0.77}, "binding per atom, against lone adatoms": {"r²SCAN+rVV10": 1.19, "PBEsol": 1.37, "rev-vdW-DF2": 1.37, "HSE06+D3(BJ)": 0.79}, "binding of the last atom, against a lone adatom": {"r²SCAN+rVV10": 2.31, "PBEsol": 2.11, "rev-vdW-DF2": 2.35}, "energy per atom over the bulk metal": {"r²SCAN+rVV10": 2.97, "PBEsol": 2.94, "rev-vdW-DF2": 2.92}, "binding per atom, against free atoms": {"r²SCAN+rVV10": 3.71, "PBEsol": 4.83, "rev-vdW-DF2": 4.24, "HSE06+D3(BJ)": 3.24}, "binding against two clusters, of 2 and 2 atoms": {"r²SCAN+rVV10": 3.28, "PBEsol": 3.04, "rev-vdW-DF2": 3.24, "HSE06+D3(BJ)": 2.33}}, "agreement_on_the_sign": {"heaped less flat, for the whole cluster (positive if flat is lower)": "all 4 methods agree", "binding per atom, against lone adatoms": "all 4 methods agree"}, "structures_in_r²SCAN+rVV10": {"surface_cell_ang": [[12.68, 0.0], [6.34, 10.98]], "flat": {"shape": "planar", "raised_atoms": 0, "distances_between_neighbours_ang": [2.23, 2.42, 2.42, 2.86], "each_atom's_nearest_in_the_slab_ang": ["S 2.13, S 2.28", "S 2.13, S 2.28", "S 2.32", "S 2.32"], "heights_over_the_clean_slab's_highest_atom_but_H_ang": [1.27, 1.27, 2.03, 2.03], "largest_move_of_a_slab_atom_but_H_ang": 0.17, "bader_charge_e": 0.78, "atoms'_Hirshfeld_moments_muB": [-0.1, -0.2, 1.1, 1.1], "moment_of_the_cell_muB": 2.0, "highest_filled_and_lowest_empty_level_on_the_mesh_from_the_vacuum_eV": [-4.6, -4.26], "binding_within_the_cluster_lifted_off_and_frozen_eV": 8.81, "binding_of_that_frozen_cluster_to_the_slab_eV": 5.02, "distance_to_its_periodic_image_ang": 9.5, "atoms_from_its_middle_ang": ["Ru -1.43 -1.14 -0.38", "Ru 1.43 -1.14 -0.38", "Ru -1.11 1.14 0.38", "Ru 1.12 1.14 0.38"], "nearest_slab_atoms_ang": ["S 0.00 -0.45 -1.80", "S -3.23 -0.52 -1.65", "S 3.22 -0.52 -1.65", "S -1.57 2.18 -1.64", "S 1.57 2.18 -1.64", "S 1.58 -3.28 -1.60", "S -1.58 -3.28 -1.60", "W -1.61 -1.46 -3.26", "W 1.61 -1.46 -3.26"]}, "heaped": {"shape": "three-dimensional", "raised_atoms": 1, "distances_between_neighbours_ang": [2.45, 2.45, 2.45, 2.62, 2.62, 2.62], "each_atom's_nearest_in_the_slab_ang": ["S 2.18, S 2.38, S 2.39", "S 2.18, S 2.38, S 2.39", "S 2.18, S 2.39, S 2.39", "S 3.49"], "heights_over_the_clean_slab's_highest_atom_but_H_ang": [1.31, 1.31, 1.31, 3.24], "largest_move_of_a_slab_atom_but_H_ang": 0.25, "bader_charge_e": 0.75, "atoms'_Hirshfeld_moments_muB": [0.0, 0.0, 0.0, 1.6], "moment_of_the_cell_muB": 2.0, "highest_filled_and_lowest_empty_level_on_the_mesh_from_the_vacuum_eV": [-4.5, -3.73], "binding_within_the_cluster_lifted_off_and_frozen_eV": 10.06, "binding_of_that_frozen_cluster_to_the_slab_eV": 4.76, "distance_to_its_periodic_image_ang": 10.1, "atoms_from_its_middle_ang": ["Ru 0.00 1.51 -0.48", "Ru 1.31 -0.76 -0.48", "Ru -1.31 -0.76 -0.48", "Ru 0.00 0.00 1.45"], "nearest_slab_atoms_ang": ["S 0.00 0.00 -2.05", "S 1.58 2.75 -1.77", "S 3.17 0.00 -1.77", "S -1.58 2.75 -1.77", "S 1.59 -2.75 -1.77", "S -1.59 -2.75 -1.77", "S -3.17 0.00 -1.77", "W 0.00 1.88 -3.45", "W 1.62 -0.94 -3.45", "W -1.63 -0.94 -3.45"]}}, "states_in_HSE06+D3(BJ)": {"flat": {"moment_of_the_cell_muB": 2.0, "highest_filled_and_lowest_empty_level_on_the_mesh_from_the_vacuum_eV": [-4.68, -3.83]}, "heaped": {"moment_of_the_cell_muB": 2.0, "highest_filled_and_lowest_empty_level_on_the_mesh_from_the_vacuum_eV": [-4.78, -3.4]}, "clean slab": {"band_edges_from_the_vacuum_on_a_3x3_mesh_through_Gamma_eV": [-6.12, -3.79]}, "D3's_part_of_heaped_less_flat_which_can_jump_with_coordination_eV": 0.29}, "lone_adatom": {"binding_against_the_free_atom_eV": {"r²SCAN+rVV10": 2.52, "PBEsol": 3.46, "rev-vdW-DF2": 2.87, "HSE06+D3(BJ)": 2.45}, "in_r²SCAN+rVV10": {"each_atom's_nearest_in_the_slab_ang": ["S 2.26, S 2.26, S 2.26"], "heights_over_the_clean_slab's_highest_atom_but_H_ang": [1.21], "largest_move_of_a_slab_atom_but_H_ang": 0.14, "bader_charge_e": 0.38, "atoms'_Hirshfeld_moments_muB": [1.4], "moment_of_the_cell_muB": 2.0, "highest_filled_and_lowest_empty_level_on_the_mesh_from_the_vacuum_eV": [-4.84, -4.11]}}, "free_atom's_unpaired_electrons": {"r²SCAN+rVV10": 4.0, "PBEsol": 4.0, "rev-vdW-DF2": 4.0, "HSE06+D3(BJ)": 4.0}, "bulk_metal_cohesive_energy_eV": {"r²SCAN+rVV10": 6.67, "PBEsol": 7.77, "rev-vdW-DF2": 7.16}, "clean_slab_in_r²SCAN+rVV10": {"band_edges_from_the_vacuum_on_a_3x3_mesh_through_Gamma_eV": [-5.95, -3.98]}, "other_runs": "Those of the lone adatom, the clean slab and the other references are in this pair's record of two atoms, and each smaller cluster's in its own.", "notes_on_the_results": {"doubts": ["With 2 Ru a reacted structure lies lower in r²SCAN+rVV10, so the intact ones that the energies use are only metastable."]}, "run_times": ["relaxations with a learned potential, and not DFT, 5 runs (52 atoms): 1 to 13 s each on one shared H100.", "search for a cluster's structures on the learned potential PET-MAD-S v1.6.0 (52 atoms): 150 s on 8 vCPUs (Intel Xeon).", "search for a cluster's structures on the learned potential PET-OMat-S v1.0.0 (52 atoms): 214 s on 8 vCPUs (AMD EPYC).", "r²SCAN+rVV10 points of a first look at a cluster, in the DFT code, 11 runs (52 atoms): 149 to 617 s each on 8 vCPUs (AMD EPYC, Intel Xeon).", "r²SCAN+rVV10 points of a first look at a cluster (first steps chosen on PET-MAD-S v1.6.0, corrected to them), in the DFT code, 5 runs (52 atoms): 116 to 448 s each on 8 vCPUs (AMD EPYC, Intel Xeon).", "r²SCAN+rVV10 points of a first look at a cluster (first steps chosen on PET-OMat-S v1.0.0, corrected to them), in the DFT code, 4 runs (52 atoms): 142 to 469 s each on 8 vCPUs (AMD EPYC, Intel Xeon).", "r²SCAN+rVV10 points that relax a cluster (first steps chosen on PET-MAD-S v1.6.0, corrected to them), in the DFT code (52 atoms): 55 s on 8 vCPUs (AMD EPYC).", "r²SCAN+rVV10 points that relax a cluster, in the DFT code, 3 runs (52 atoms): 74 to 262 s each on 8 vCPUs (AMD EPYC, Intel Xeon).", "r²SCAN+rVV10 points that relax a cluster (first steps chosen on PET-OMat-S v1.0.0, corrected to them), in the DFT code (52 atoms): 151 s on 8 vCPUs (Intel Xeon).", "r²SCAN+rVV10 points that relax a cluster, with the search for lower states (first steps chosen on PET-MAD-S v1.6.0, corrected to them), in the DFT code (52 atoms): 319 s on 16 vCPUs (AMD EPYC).", "r²SCAN+rVV10 points that relax a cluster, with the search for lower states, in the DFT code (52 atoms): 173 s on 16 vCPUs (AMD EPYC).", "PBEsol points that relax a cluster, with the search for lower states (first steps chosen on PET-MAD-S v1.6.0, corrected to them), in the DFT code (52 atoms): 508 s on 16 vCPUs (Intel Xeon).", "rev-vdW-DF2 points that relax a cluster, with the search for lower states (first steps chosen on PET-MAD-S v1.6.0, corrected to them), in the DFT code (52 atoms): 200 s on 16 vCPUs (AMD EPYC).", "HSE06+D3(BJ) single point of a cluster on its slab, with the search for lower states, in the DFT code, 2 runs (52 atoms): 996 to 1,415 s each on 32 vCPUs (AMD EPYC).", "r²SCAN+rVV10 single points of a cluster lifted off its slab, with the search for lower states, in the DFT code, 2 runs (4 atoms): 370 to 578 s each on 8 vCPUs (Intel Xeon).", "PBEsol points that relax a cluster, with the search for lower states, in the DFT code (52 atoms): 77 s on 16 vCPUs (AMD EPYC).", "rev-vdW-DF2 points that relax a cluster, with the search for lower states, in the DFT code (52 atoms): 66 s on 16 vCPUs (AMD EPYC)."]}